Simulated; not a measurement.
{"formula": "BaSbO(BO3)", "space_group": "Pnma", "property": "dielectric response", "method": {"name": "r²SCAN perturbation theory, at 0 K", "program": "dft", "known_error": "In our tests against measurements, in r²SCAN, electronic permittivities of main-group and closed-shell compounds were typically 4% too high (65 crystals)."}, "notes": ["The indices and the reflectance, at normal incidence, hold well below the gap and above the vibrations, and the polarisability is by Clausius and Mossotti's relation. A single permittivity is a mean over directions, and the single index and the reflectance follow from the mean electronic permittivity. The principal indices are listed lowest first, and the birefringence is their spread.", "Tensors have x along a and y in the plane of a and b, and a Born tensor is that of the atom at its site's listed position, with a row for each direction of the field. An element's sites are numbered in the structure's order.", "The listed frequencies are harmonic, at Γ and transverse, with each degenerate set given once. Stability away from Γ wasn't calculated.", "The values leave out spin–orbit coupling.", "The remaining notes are on the crystal's structure and ground state.", "The gap in r²SCAN is typically 20 to 30% too narrow, by our tests."], "caution": "Some of these results are doubtful; see the notes after them.", "values": {"static_permittivity": null, "electronic_permittivity": 3.62, "ionic_permittivity": null, "refractive_index": 1.9, "principal_refractive_indices": [1.82, 1.826, 2.052], "birefringence": 0.232, "reflectance_below_the_gap": 0.097, "electronic_polarisability_Å3_per_formula_unit": 12.0, "static_permittivity_tensor": null, "electronic_permittivity_tensor": [[3.33, 0, 0], [0, 4.21, 0], [0, 0, 3.31]], "born_charges_e": [{"site": "Ba", "mean": 2.75, "tensor": [[2.81, 0, 0.05], [0, 2.49, 0], [0.07, 0, 2.96]]}, {"site": "Sb", "mean": 3.19, "tensor": [[2.33, 0, 0.18], [0, 4.89, 0], [0.3, 0, 2.35]]}, {"site": "B", "mean": 1.94, "tensor": [[0.83, 0, 0.13], [0, 3.32, 0], [-0.01, 0, 1.67]]}, {"site": "O1", "mean": -2.21, "tensor": [[-1.35, 0, -0.08], [0, -3.36, 0], [0.02, 0, -1.92]]}, {"site": "O2", "mean": -1.88, "tensor": [[-2.41, 0, 0.11], [0, -1.75, 0], [-0.34, 0, -1.49]]}, {"site": "O3", "mean": -1.9, "tensor": [[-1.1, 0.14, -0.05], [-0.06, -2.79, 0.05], [0.09, 0.04, -1.79]]}], "infrared_active_frequencies_cm-1": [38, 71, 87, 93, 98, 113, 125, 136, 177, 184, 197, 220, 231, 270, 272, 285, 328, 346, 387, 593, 626, 644, 678, 680, 709, 715, 933, 935, 1265, 1293, 1298], "permittivity_that_each_adds": null, "other_optical_frequencies_cm-1": [8, 34, 41, 61, 62, 65, 67, 77, 79, 83, 84, 95, 99, 108, 127, 131, 145, 159, 176, 199, 200, 203, 220, 236, 260, 283, 283, 302, 302, 307, 318, 387, 390, 391, 592, 593, 594, 622, 637, 681, 683, 722, 737, 934, 937, 1263, 1270, 1291, 1292, 1295], "highest_polar_longitudinal_frequency_cm-1": 1367}, "structure": {"cell": {"a": 8.662, "b": 5.076, "c": 9.824}, "sites": [["Ba", "4c", 0.0063, 0.25, 0.1883], ["Sb", "4c", 0.1964, 0.25, 0.5523], ["B", "4c", 0.298, 0.25, 0.9511], ["O", "4c", 0.3036, 0.25, 0.0908], ["O", "4c", 0.4132, 0.25, 0.5802], ["O", "8d", 0.2061, 0.5101, 0.3856]], "relaxed_in": "r²SCAN", "starting_structure": "a guess, made by putting other elements into another crystal's structure, and relaxing or resizing it with learned potentials"}, "ground_state": {"method": "r²SCAN", "program": "dft", "energy_above_hull_meV_per_atom": 0, "magnetic_order": "none"}, "notes_on_the_results": {"notes": ["The static permittivity is too unsure to count as a result. It rests on a polar vibration so soft, at 38 cm⁻¹, that a small error in the forces would change it by more than a fifth. As calculated, the static permittivity would be 7.29 along a, 250 along b and 8.08 along c, with a mean of 88.4. The polar vibrations' mean frequency, weighted by what each adds and taken over inverse squares, is only roughly 40 cm⁻¹.", "The lowest optical vibration's kinetic energy is 57% Sb, 22% Ba and 21% O, and the highest one's 70% B and 30% O.", "The lowest vibration at Γ, at 8 cm⁻¹, is too near zero to tell whether the crystal would distort.", "The structure's symmetry forbids piezoelectricity."]}, "run_times": {"this_property": ["r²SCAN DFPT Γ-point phonons, permittivity and Born charges with their ground state (28 atoms, 24 k-points, further k-points of its own for the field's response): 96 s on 16 vCPUs (Intel Xeon)."]}}